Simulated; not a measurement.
{"subject": "Diffusion of O along the coincidence interface of Mo(110) with TiN(001)", "series": ["Solutes and the host's own atoms diffusing along the coincidence interface of Mo(110) with TiN(001), in which the moving element changes", "Diffusion of O along interfaces of Mo (bcc), in which the liner or cap changes"], "method": "Plane-wave PAW r²SCAN, at a cutoff of 540 eV, with no spin–orbit coupling, zero-point energy, tunnelling or entropy. The periodic cell has 150 sites and one defect, 8.2 Å from its images. Its size is fixed, as are the atoms at its second interface, 13.4 Å away through the Mo and 8.8 Å on the other side. The perfect crystal's cell has 128 sites, and meshes that are about as dense. A learned potential proposed the defect's forms and the hops between them, some of several atoms at once, from 4.5 Å into the Mo, where heights are negative, to 1.0 Å beyond the interface. The guest wasn't tried on the sites of the TiN or inside that, where it may lie lower. An optimiser of ours then relaxed on r²SCAN's forces the forms that might be lowest, and the forms and saddles of the lowest routes, aiming at 0.03 eV/Å, on 5 k-points and with a Gaussian smearing of 0.25 eV. Those runs had no spin. For some lesser hop it found only a path that stays under the route's top, and no saddle. Hops in which atoms pass from site to site in a ring round the cell were left out. Each relaxed hop was traced from end to end, in steps that move no atom by more than about 1 Å, so a short one may have no points but its ends and its top. No frequencies were calculated. Each energy is a single point on 30 k-points, with a search for lower electronic states, extrapolated from a smearing of 0.15 eV. There the program solves a few k-points and interpolates to the rest, and the search's trials take a coarser mesh. The other methods are such single points on r²SCAN's deciding structures, on 30 k-points, scaled to their own volume of Mo: PBEsol (510 eV, lengths × 0.9932) and RPBE (510 eV, lengths × 1.008). Lengths, charges and moments are r²SCAN's. A route is a chain of hops that carries O on without end, at least partly along the named direction, and its migration barrier is its highest point over that defect's lowest form. Each activation energy counts from the lowest state in its own cell, so where the interface binds the mover it can have a higher one than the crystal and still carry more. An activation energy adds the cost of forming that defect from the lowest state of O in the same cell, with the host's atoms taken from or given to the perfect crystal. O was made to travel only as an interstitial.", "known_errors": "In random cases without a gap, a second search, twice as hard and on another potential, changed the easiest direction's value by 0.03 eV on average (2% of the mean value), and by over 0.1 eV in 4 of 32, and the other direction's by 0.02 eV on average (1% of the mean value), and by over 0.1 eV in 3 of 32. In tests, mostly of metals' grain boundaries, a new search in a cell of about twice the area changed the easiest direction's value by 0.15 eV on average (8% of the mean value), and by over 0.1 eV in 7 of 12, and the other direction's by 0.13 eV on average (6% of the mean value), and by over 0.1 eV in 3 of 11. One ordered boundary or interface at 0 K isn't a real one, which is more disordered and has many routes.", "lab_check": "This sort missed its lab check, of activation energies along wires' interfaces. Differences between liners or caps were off by 0.39 eV, or 128% of their measured size. Real liners and caps are often amorphous, and ours are crystals.", "clean_interface": {"method": "r²SCAN", "surface_cells_of_wire_and_partner": [12, 10], "angle_between_their_shortest_lattice_vectors_deg": 26.2, "wire_strain_percent": 0, "partner_principal_strains_percent": [-1.9, -4.1], "wire_thickness_A": 13.4, "partner_thickness_A": 8.8, "wire_atoms_in_a_full_layer": 12, "wire_atoms_added_at_the_interface": -2, "wires_outer_layers": [{"atoms": 10, "spacing_from_the_partners_first_layer_A": 2.15}], "pairs_across_the_interface": {"Mo-N": {"shortest_A": 2.19, "within_2.7_A": {"pairs_per_nm2": 11.9, "mean_A": 2.21}}, "Mo-Ti": {"shortest_A": 2.7, "within_3.77_A": {"pairs_per_nm2": 47.5, "mean_A": 2.96}}}, "work_of_parting_one_layer_within_the_wire_J_m2": 5.0, "found_by": "learned potentials' searches over translations and the number of the wire's atoms, with the lowest forms relaxed in r²SCAN. The orientation and termination were chosen, and the interface was kept sharp."}, "doubts": ["Some of these results are doubtful; see the notes after them."], "in_the_perfect_crystal": [{"defect": "O on a site", "searched": {"PET-MAD": {"starts": 5, "forms": 1}, "r²SCAN": {"forms": 1}}, "forms": [{"form": "A", "O": {"neighbours_A": {"Mo": [2.03, 2.18, 2.19, 2.19, 2.19]}, "next_atom_beyond_those_A": 3.43, "Voronoi_volume_A3": 13.4, "from_the_nearest_Mo_site_A": 1.3, "Bader_charge_e": -1.2}, "over_the_lowest_form_eV": {"r²SCAN": 0.0}}], "lowest_form_over_the_lowest_state_of_O_here_eV": {"r²SCAN": 0.33, "PBEsol": 0.28, "RPBE": 0.25}}, {"defect": "O as an interstitial", "searched": {"PET-MAD": {"starts": 22, "forms": 2, "paths": 24}, "r²SCAN": {"forms": 1, "paths": 1, "further_tops_looked_at": 3}}, "forms": [{"form": "A", "O": {"neighbours_A": {"Mo": [1.93, 1.93, 2.19, 2.22, 2.27, 2.31]}, "next_atom_beyond_those_A": 3.49, "Voronoi_volume_A3": 9.8, "Bader_charge_e": -1.29}, "over_the_lowest_form_eV": {"r²SCAN": 0.02}}], "lowest_form_over_the_lowest_state_of_O_here_eV": {"r²SCAN": 0.0, "PBEsol": 0.0, "RPBE": 0.0}, "main_hops": [{"hop": 1, "between_forms": ["A", "A"], "atoms_that_move_A": [["O", 1.63]], "O_at_the_top": {"neighbours_A": {"Mo": [1.95, 1.96, 1.97, 1.97]}, "next_atom_beyond_those_A": 2.86, "Voronoi_volume_A3": 10.2, "Bader_charge_e": -1.24}, "top_over_its_two_ends_eV": {"r²SCAN": [-0.02, -0.02]}, "top_over_the_lowest_form_eV": {"r²SCAN": 0.0}}], "lowest_route_in_any_direction": {"hops_in_a_repeat": 2, "repeat_A": 3.15, "highest_hop": 1, "migration_barrier_eV": {"r²SCAN": 0.02, "PBEsol": 0.07, "RPBE": 0.1}}}], "at_the_interface": [{"defect": "O on a site", "searched": {"PET-MAD": {"starts": 27, "forms": 14}, "r²SCAN": {"forms": 4}}, "forms": [{"form": "A", "O": {"height_A": -0.99, "neighbours_A": {"Mo": [2.05, 2.06, 2.22, 2.26], "Ti": [2.1]}, "next_atom_beyond_those_A": 2.82, "Voronoi_volume_A3": 12.6, "from_the_nearest_Mo_site_A": 1.76, "Bader_charge_e": -1.27}, "over_the_lowest_form_eV": {"r²SCAN": 0.0}}, {"form": "B", "O": {"height_A": -2.08, "neighbours_A": {"Mo": [1.98, 2.05, 2.07]}, "next_atom_beyond_those_A": 3.15, "Voronoi_volume_A3": 16.8, "from_the_nearest_Mo_site_A": 1.02, "Bader_charge_e": -1.13}, "over_the_lowest_form_eV": {"r²SCAN": 0.08}}, {"form": "C", "O": {"height_A": -1.75, "neighbours_A": {"Mo": [2.09, 2.11, 2.11, 2.14]}, "next_atom_beyond_those_A": 2.6, "Voronoi_volume_A3": 13.5, "from_the_nearest_Mo_site_A": 1.2, "Bader_charge_e": -1.2}, "over_the_lowest_form_eV": {"r²SCAN": 0.09}}], "lowest_form_over_the_lowest_state_of_O_here_eV": {"r²SCAN": 1.11, "PBEsol": 1.24, "RPBE": 0.77}}, {"defect": "O as an interstitial", "searched": {"PET-MAD": {"starts": 192, "forms": 57, "paths": 380}, "r²SCAN": {"forms": 11, "paths": 6, "further_tops_looked_at": 8}}, "forms": [{"form": "A", "O": {"height_A": -1.0, "neighbours_A": {"Mo": [2.08, 2.1, 2.11, 2.32], "Ti": [2.1]}, "next_atom_beyond_those_A": 2.73, "Voronoi_volume_A3": 11.2, "Bader_charge_e": -1.28}, "over_the_lowest_form_eV": {"r²SCAN": 0.0}}, {"form": "B", "O": {"height_A": -0.84, "neighbours_A": {"Ti": [1.96], "Mo": [2.14, 2.14, 2.26, 2.27]}, "next_atom_beyond_those_A": 2.8, "Voronoi_volume_A3": 11.2, "Bader_charge_e": -1.26}, "over_the_lowest_form_eV": {"r²SCAN": 0.06}}, {"form": "C", "O": {"height_A": -0.97, "neighbours_A": {"Ti": [2.04], "Mo": [2.08, 2.1, 2.12]}, "next_atom_beyond_those_A": 2.52, "Voronoi_volume_A3": 11.3, "Bader_charge_e": -1.27}, "over_the_lowest_form_eV": {"r²SCAN": 0.07}}, {"form": "D", "O": {"height_A": -0.99, "neighbours_A": {"Mo": [2.07, 2.07, 2.09, 2.28], "Ti": [2.13]}, "next_atom_beyond_those_A": 2.79, "Voronoi_volume_A3": 10.8, "Bader_charge_e": -1.29}, "over_the_lowest_form_eV": {"r²SCAN": 0.27}}, {"form": "E", "O": {"height_A": -1.07, "neighbours_A": {"Ti": [2.06], "Mo": [2.09, 2.2, 2.21, 2.33]}, "next_atom_beyond_those_A": 2.66, "Voronoi_volume_A3": 11.6, "Bader_charge_e": -1.26}, "over_the_lowest_form_eV": {"r²SCAN": 0.34}}, {"form": "F", "O": {"height_A": -0.63, "neighbours_A": {"Ti": [2.03, 2.22], "Mo": [2.04, 2.05, 2.38], "N": [2.35, 2.57]}, "next_atom_beyond_those_A": 3.06, "Voronoi_volume_A3": 11.1, "Bader_charge_e": -1.24}, "atoms_between_sites": ["Mo", "O"], "host_atoms_well_off_their_sites": 1, "over_the_lowest_form_eV": {"r²SCAN": 1.0}}], "lowest_form_over_the_lowest_state_of_O_here_eV": {"r²SCAN": 0.0, "PBEsol": 0.0, "RPBE": 0.0}, "main_hops": [{"hop": 1, "between_forms": ["F", "D"], "atoms_that_move_A": [["O", 1.94], ["Mo", 0.94]], "O_at_the_top": {"height_A": -0.71, "neighbours_A": {"Ti": [2.0], "Mo": [2.03, 2.07, 2.24], "N": [2.41]}, "next_atom_beyond_those_A": 2.52, "Voronoi_volume_A3": 11.3, "Bader_charge_e": -1.24}, "top_over_its_two_ends_eV": {"r²SCAN": [0.03, 0.76]}, "top_over_the_lowest_form_eV": {"r²SCAN": 1.03}}, {"hop": 2, "between_forms": ["F", "D"], "atoms_that_move_A": [["O", 1.36]], "O_at_the_top": {"height_A": -0.71, "neighbours_A": {"Ti": [2.0], "Mo": [2.03, 2.07, 2.23], "N": [2.41]}, "next_atom_beyond_those_A": 2.53, "Voronoi_volume_A3": 11.3, "Bader_charge_e": -1.24}, "top_over_its_two_ends_eV": {"r²SCAN": [0.03, 0.76]}, "top_over_the_lowest_form_eV": {"r²SCAN": 1.04}}, {"hop": 3, "between_forms": ["A", "D"], "atoms_that_move_A": [["O", 2.95]], "O_at_the_top": {"height_A": -0.55, "neighbours_A": {"Mo": [1.98, 1.99], "Ti": [2.01, 2.07], "N": [2.32, 2.46]}, "next_atom_beyond_those_A": 2.79, "Voronoi_volume_A3": 10.9, "Bader_charge_e": -1.22}, "top_over_its_two_ends_eV": {"r²SCAN": [1.27, 1.0]}, "top_over_the_lowest_form_eV": {"r²SCAN": 1.27}}, {"hop": 4, "between_forms": ["E", "A"], "atoms_that_move_A": [["O", 2.62]], "O_at_the_top": {"height_A": -1.25, "neighbours_A": {"Mo": [1.98, 1.99, 2.2], "Ti": [2.26]}, "next_atom_beyond_those_A": 2.65, "Voronoi_volume_A3": 12.4, "Bader_charge_e": -1.23}, "top_over_its_two_ends_eV": {"r²SCAN": [1.0, 1.34]}, "top_over_the_lowest_form_eV": {"r²SCAN": 1.34}}], "lowest_route_along_[-111]": {"hops_in_a_repeat": 8, "repeat_A": {"[-111]": 1.82, "[1-12]": 10.29}, "highest_hop": 4, "migration_barrier_eV": {"r²SCAN": 1.34, "PBEsol": 1.29, "RPBE": 1.16}}, "lowest_route_along_[1-12]": {"hops_in_a_repeat": 8, "repeat_A": {"[-111]": 1.82, "[1-12]": 10.29}, "highest_hop": 4, "migration_barrier_eV": {"r²SCAN": 1.34, "PBEsol": 1.29, "RPBE": 1.16}}}], "result": {"in the perfect crystal": {"carried_in_r²SCAN_by": "O as an interstitial", "activation_energy_eV": {"r²SCAN": 0.02, "PBEsol": 0.07, "RPBE": 0.1}}, "along [-111]": {"carried_in_r²SCAN_by": "O as an interstitial", "activation_energy_eV": {"r²SCAN": 1.34, "PBEsol": 1.29, "RPBE": 1.16}}, "along [1-12]": {"carried_in_r²SCAN_by": "O as an interstitial", "activation_energy_eV": {"r²SCAN": 1.34, "PBEsol": 1.29, "RPBE": 1.16}}, "segregation_energy_eV_negative_if_bound": {"r²SCAN": -2.71, "PBEsol": -2.65, "RPBE": -2.46}, "easiest_top_over_the_lowest_state_in_the_perfect_crystal_eV": {"r²SCAN": -1.38, "PBEsol": -1.36, "RPBE": -1.3}, "easiest_direction_less_the_perfect_crystal_eV": {"r²SCAN": 1.31, "PBEsol": 1.22, "RPBE": 1.06}, "agreement": "The methods agree on the sign. In r²SCAN, PBEsol and RPBE the activation energy is higher along the interface. They span 0.25 eV, or 19% of the largest.", "with_the_segregation_energy_counted": {"about": "That difference plus the segregation energy is the change in the activation energy of the flux of O, while it's dilute and in equilibrium with the perfect crystal. A strongly bound one soon fills its sites, and then gains less.", "easiest_direction_less_the_perfect_crystal_eV": {"r²SCAN": -1.4, "PBEsol": -1.43, "RPBE": -1.4}, "agreement": "The methods agree on the sign. In r²SCAN, PBEsol and RPBE that flux has a lower activation energy along the interface. They span 0.03 eV, or 2% of the largest."}, "log10_rates": {"about": "The common logarithm of (kT/h) exp(−E/kT), per second, with that activation energy as E. The prefactor is assumed, and entropies and correlation are left out, so it may be off by a few powers of ten.", "at_100_C": {"easiest direction": {"r²SCAN": -5.2, "PBEsol": -4.5, "RPBE": -2.8, "spread": 2.4}, "perfect crystal": {"r²SCAN": 12.6, "PBEsol": 11.9, "RPBE": 11.5, "spread": 1.1}}, "at_400_C": {"easiest direction": {"r²SCAN": 3.1, "PBEsol": 3.5, "RPBE": 4.5, "spread": 1.4}, "perfect crystal": {"r²SCAN": 13.0, "PBEsol": 12.6, "RPBE": 12.4, "spread": 0.6}}}}, "structures": {"of": "O as an interstitial, at the interface, relaxed in r²SCAN", "cell_A": [[8.1857, 0.0, 0.0], [1.819, 10.29, 0.0], [0.0, 0.0, 22.2019]], "interface_at_z_A": 11.1, "symbols": "Mo Mo Mo Mo Mo Mo Mo Mo Mo Mo Mo Mo Ti N Ti N Ti N Ti N Ti N Ti N Ti N Ti N Ti N Ti N Mo Mo Mo Mo Mo Mo Mo Mo Mo Mo Mo Mo Mo Mo Mo Mo Mo Mo Mo Mo Mo Mo Mo Mo Mo Mo Mo Mo Mo Mo Mo Mo Mo Mo Mo Mo Mo Mo Mo Mo Mo Mo Mo Mo Mo Mo Mo Mo Mo Mo Mo Mo Mo Mo Mo Mo Mo Mo Ti N Ti N Ti N Ti N Ti N Ti N Ti N Ti N Ti N Ti N Ti N Ti N Ti N Ti N Ti N Ti N Ti N Ti N Ti N Ti N Ti N Ti N Ti N Ti N Ti N Ti N Ti N Ti N Ti N Ti N O", "lowest_form_A": [[7.68, 1.22, 21.23], [2.3, 1.41, 21.02], [1.3, 3.85, 21.28], [8.7, 6.45, 21.28], [5.03, 1.29, 21.18], [4.08, 3.93, 20.91], [3.11, 6.45, 21.2], [2.32, 9.08, 21.23], [6.89, 3.86, 21.2], [5.91, 6.38, 20.91], [4.97, 9.02, 21.18], [7.7, 8.9, 21.02], [1.99, 4.15, 18.68], [8.09, 4.12, 18.71], [8.17, 2.11, 18.73], [6.09, 2.06, 18.51], [6.17, 0.06, 18.63], [4.09, 0.01, 18.45], [1.83, 8.19, 18.73], [7.98, 8.29, 18.67], [8.01, 6.15, 18.68], [5.99, 6.21, 18.71], [6.02, 4.1, 18.63], [4.01, 4.09, 18.71], [4.03, 2.01, 18.58], [2.02, 2.01, 18.67], [3.83, 10.24, 18.63], [8.18, 0.01, 18.63], [5.96, 8.29, 18.58], [3.91, 8.24, 18.51], [3.98, 6.2, 18.63], [1.91, 6.19, 18.71], [8.63, 10.26, 1.16], [1.37, 0.05, 1.16], [0.46, 2.56, 1.17], [7.7, 5.16, 1.15], [4.09, 0.01, 1.07], [3.18, 2.6, 1.11], [2.31, 5.15, 1.15], [9.54, 7.75, 1.17], [5.88, 2.58, 1.1], [5.0, 5.15, 1.1], [4.12, 7.73, 1.1], [6.82, 7.7, 1.11], [7.71, 9.02, 3.36], [2.28, 9.01, 3.37], [7.72, 1.3, 3.37], [6.81, 3.87, 3.36], [5.01, 9.01, 3.36], [2.29, 1.29, 3.35], [1.36, 3.87, 3.36], [8.64, 6.45, 3.36], [5.0, 1.3, 3.36], [4.1, 3.87, 3.35], [3.19, 6.44, 3.36], [5.9, 6.44, 3.35], [6.82, 7.72, 5.62], [9.54, 7.74, 5.57], [6.81, 0.0, 5.59], [5.9, 2.58, 5.57], [4.1, 7.73, 5.56], [1.37, 0.03, 5.58], [0.46, 2.58, 5.57], [7.72, 5.16, 5.56], [4.1, 0.01, 5.58], [3.19, 2.6, 5.59], [2.28, 5.16, 5.56], [5.01, 5.16, 5.6], [5.9, 6.42, 7.86], [8.66, 6.41, 7.76], [7.7, 8.97, 7.85], [5.02, 1.35, 7.83], [3.12, 6.43, 7.77], [2.29, 9.06, 7.75], [7.72, 1.28, 7.81], [6.88, 3.87, 7.76], [4.96, 9.03, 7.81], [2.28, 1.32, 7.8], [1.34, 3.83, 7.78], [4.08, 3.9, 7.83], [5.73, 3.94, 10.07], [7.88, 5.56, 9.98], [5.98, 8.22, 10.06], [2.23, 4.41, 10.11], [1.85, 7.88, 9.95], [6.33, 0.32, 9.94], [4.22, 6.17, 10.11], [3.61, 10.15, 9.99], [8.4, 2.43, 10.02], [3.77, 2.0, 10.06], [8.1, 4.12, 12.2], [6.04, 4.09, 12.25], [6.1, 2.05, 12.14], [4.03, 2.04, 12.23], [4.08, 0.01, 12.1], [2.02, -0.0, 12.19], [8.0, 8.23, 12.18], [5.96, 8.24, 12.22], [6.03, 6.15, 12.21], [3.97, 6.18, 12.26], [4.0, 4.11, 12.24], [1.97, 4.14, 12.28], [2.0, 2.08, 12.14], [8.15, 2.08, 12.2], [8.18, 0.02, 12.12], [6.14, 0.01, 12.16], [3.9, 8.23, 12.12], [1.86, 8.24, 12.18], [1.9, 6.19, 12.18], [8.04, 6.17, 12.16], [6.04, 4.11, 14.35], [4.0, 4.12, 14.37], [4.04, 2.05, 14.31], [2.0, 2.06, 14.33], [2.03, -0.0, 14.29], [8.18, 0.01, 14.29], [5.95, 8.24, 14.3], [3.9, 8.24, 14.29], [3.96, 6.19, 14.34], [1.91, 6.18, 14.34], [1.96, 4.13, 14.36], [8.09, 4.12, 14.35], [8.15, 2.06, 14.32], [6.09, 2.06, 14.3], [6.14, 0.01, 14.3], [4.09, 0.0, 14.26], [1.86, 8.24, 14.31], [8.0, 8.24, 14.32], [8.04, 6.18, 14.35], [6.0, 6.18, 14.35], [3.99, 4.12, 16.53], [1.95, 4.12, 16.53], [1.99, 2.06, 16.52], [8.14, 2.06, 16.49], [8.18, 0.0, 16.48], [6.14, 0.01, 16.45], [3.89, 8.25, 16.46], [1.86, 8.24, 16.49], [1.9, 6.19, 16.51], [8.05, 6.18, 16.52], [8.1, 4.11, 16.51], [6.05, 4.12, 16.5], [6.1, 2.05, 16.46], [4.04, 2.06, 16.46], [4.09, 0.0, 16.44], [2.04, 0.01, 16.45], [8.01, 8.25, 16.48], [5.95, 8.24, 16.45], [6.01, 6.19, 16.53], [3.95, 6.18, 16.5], [-0.15, 8.51, 10.1]], "top_of_the_easiest_route_A": [[7.68, 1.22, 21.23], [2.3, 1.41, 21.02], [1.3, 3.85, 21.28], [8.7, 6.45, 21.28], [5.03, 1.29, 21.18], [4.08, 3.93, 20.91], [3.11, 6.45, 21.2], [2.32, 9.08, 21.23], [6.89, 3.86, 21.2], [5.91, 6.38, 20.91], [4.97, 9.02, 21.18], [7.7, 8.9, 21.02], [1.99, 4.15, 18.68], [8.09, 4.12, 18.71], [8.17, 2.11, 18.73], [6.09, 2.06, 18.51], [6.17, 0.06, 18.63], [4.09, 0.01, 18.45], [1.83, 8.19, 18.73], [7.98, 8.29, 18.67], [8.01, 6.15, 18.68], [5.99, 6.21, 18.71], [6.02, 4.1, 18.63], [4.01, 4.09, 18.71], [4.03, 2.01, 18.58], [2.02, 2.01, 18.67], [3.83, 10.24, 18.63], [8.18, 0.01, 18.63], [5.96, 8.29, 18.58], [3.91, 8.24, 18.51], [3.98, 6.2, 18.63], [1.91, 6.19, 18.71], [8.62, 10.24, 1.16], [1.36, 0.03, 1.16], [0.45, 2.54, 1.17], [7.69, 5.14, 1.15], [4.08, -0.0, 1.06], [3.17, 2.59, 1.12], [2.3, 5.14, 1.16], [9.54, 7.74, 1.17], [5.88, 2.57, 1.1], [4.99, 5.14, 1.09], [4.11, 7.71, 1.1], [6.82, 7.68, 1.11], [7.7, 8.99, 3.35], [2.28, 8.98, 3.36], [7.71, 1.27, 3.37], [6.8, 3.84, 3.36], [4.99, 8.98, 3.36], [2.28, 1.26, 3.36], [1.35, 3.84, 3.36], [8.63, 6.42, 3.36], [4.98, 1.27, 3.36], [4.09, 3.84, 3.35], [3.18, 6.41, 3.36], [5.89, 6.42, 3.35], [6.8, 7.68, 5.58], [9.52, 7.69, 5.56], [6.81, -0.04, 5.56], [5.88, 2.53, 5.57], [4.08, 7.69, 5.58], [1.36, -0.02, 5.59], [0.46, 2.53, 5.58], [7.7, 5.11, 5.56], [4.07, -0.03, 5.58], [3.16, 2.55, 5.6], [2.26, 5.11, 5.56], [4.98, 5.12, 5.6], [5.9, 6.36, 7.84], [8.63, 6.44, 7.76], [7.69, 8.96, 7.79], [5.03, 1.22, 7.73], [3.06, 6.38, 7.77], [2.24, 8.98, 7.78], [7.72, 1.22, 7.8], [6.85, 3.81, 7.79], [4.95, 8.85, 7.83], [2.28, 1.29, 7.89], [1.3, 3.78, 7.78], [4.11, 3.9, 7.83], [5.94, 4.29, 10.2], [7.94, 5.82, 10.14], [6.33, 8.1, 10.01], [2.1, 4.49, 10.09], [1.61, 7.85, 10.03], [6.49, 0.04, 9.95], [4.15, 6.28, 10.11], [3.26, 10.12, 9.94], [8.19, 2.47, 10.01], [4.26, 2.46, 10.02], [8.12, 4.13, 12.26], [6.06, 4.16, 12.3], [6.1, 2.08, 12.13], [4.05, 2.08, 12.17], [4.11, 0.01, 11.73], [2.04, 0.02, 12.1], [8.01, 8.24, 12.17], [5.97, 8.29, 12.16], [6.02, 6.22, 12.29], [3.96, 6.23, 12.26], [4.0, 4.17, 12.23], [1.98, 4.14, 12.25], [2.01, 2.09, 12.03], [8.15, 2.09, 12.19], [8.16, 0.03, 12.13], [6.13, 0.03, 12.14], [3.91, 8.27, 12.15], [1.85, 8.23, 12.21], [1.91, 6.19, 12.25], [8.05, 6.18, 12.3], [6.05, 4.13, 14.36], [4.01, 4.13, 14.36], [4.04, 2.05, 14.3], [2.0, 2.08, 14.28], [2.05, 0.02, 14.28], [8.19, 0.02, 14.29], [5.96, 8.29, 14.31], [3.91, 8.26, 14.28], [3.96, 6.21, 14.35], [1.92, 6.19, 14.37], [1.97, 4.12, 14.36], [8.1, 4.13, 14.38], [8.15, 2.07, 14.3], [6.1, 2.08, 14.29], [6.12, 0.03, 14.28], [4.09, 0.02, 14.23], [1.86, 8.26, 14.31], [8.01, 8.26, 14.33], [8.05, 6.19, 14.39], [6.0, 6.2, 14.38], [4.0, 4.12, 16.53], [1.96, 4.12, 16.53], [2.0, 2.06, 16.5], [8.14, 2.06, 16.48], [8.19, 0.01, 16.47], [6.14, 0.01, 16.45], [3.9, 8.26, 16.45], [1.86, 8.25, 16.49], [1.9, 6.2, 16.52], [8.05, 6.19, 16.54], [8.11, 4.11, 16.51], [6.05, 4.13, 16.51], [6.1, 2.06, 16.46], [4.04, 2.07, 16.45], [4.09, 0.02, 16.44], [2.04, 0.01, 16.44], [8.01, 8.26, 16.51], [5.96, 8.25, 16.45], [6.01, 6.2, 16.52], [3.95, 6.19, 16.5], [4.98, 11.12, 9.85]]}, "notes_on_the_results": {"doubts": ["For O as an interstitial, in the perfect crystal: its path is nearly flat, and in r²SCAN, PBEsol and RPBE the point that the search took for its top lies under its lowest form, so the energies count from that point, and the barrier is the size of their difference."]}, "run_times": ["search for forms and paths on the learned potential PET-MAD, 17 runs (128 to 151 atoms): 1 to 1,399 s each on 8 vCPUs (AMD EPYC, AMD EPYC 9755, Intel Xeon).", "search for forms and paths on the learned potential PET-MAD, 3 runs (150 to 151 atoms): 22 to 3,452 s each on 16 vCPUs (AMD EPYC, AMD EPYC 9755).", "r²SCAN relaxations of forms, paths and saddles in the DFT code, 27 runs (128 to 151 atoms): 377 to 10,193 s each on 8 vCPUs (AMD EPYC, AMD EPYC 9755, Intel Xeon).", "force constants on the learned potential PET-MAD, from which DFT's optimiser starts, 2 runs (150 to 151 atoms): 28 to 42 s each on 8 vCPUs (AMD EPYC, AMD EPYC 9755).", "r²SCAN relaxations of forms, paths and saddles in the DFT code, 8 runs (150 to 151 atoms): 12 to 64 s each on one H100.", "r²SCAN single point, with a search for lower electronic states, in the DFT code, 9 runs (128 to 151 atoms): 33 to 49 s each on one H100.", "PBEsol stresses of the perfect crystal, for its lattice, in the DFT code (1 atoms): 5 s on 16 vCPUs (AMD EPYC).", "PBEsol single point, with a search for lower electronic states, in the DFT code, 8 runs (129 to 151 atoms): 27 to 43 s each on one H100.", "RPBE stresses of the perfect crystal, for its lattice, in the DFT code (1 atoms): 4 s on 16 vCPUs (AMD EPYC).", "RPBE single point, with a search for lower electronic states, in the DFT code, 7 runs (129 to 151 atoms): 20 to 37 s each on one H100.", "r²SCAN single point, with a search for lower electronic states, in the DFT code, 9 runs (128 to 151 atoms): 411 to 1,351 s each on 16 vCPUs (AMD EPYC, AMD EPYC 9755, Intel Xeon, Intel Xeon 6975P-C).", "PBEsol single point, with a search for lower electronic states, in the DFT code, 2 runs (128 atoms): 219 to 408 s each on 16 vCPUs (AMD EPYC, Intel Xeon).", "RPBE single point, with a search for lower electronic states, in the DFT code, 3 runs (128 to 129 atoms): 174 to 499 s each on 16 vCPUs (AMD EPYC, Intel Xeon)."]}